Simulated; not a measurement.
{"material": "I-42m Cu₂WS₄(001) on P-31m CaSb₂O₆(10-12)", "family": "junctions of semiconductors and insulators", "design": {"substrate": "CaSb2O6", "film": "Cu2WS4", "fit": 1}, "method": "One abrupt interface between two stoichiometric slabs in vacuum, at 0 K, with the film strained to the substrate. Indices are on the axes of each space group's standard setting. Each crystal was relaxed beforehand in r²SCAN+rVV10 in VASP. The learned potential PET-MAD ranked its faces and endings, and with D3 chose the arrangement, and but for magnetic metals and some other magnets set the film's thinning and inner displacements and each slab's far face, which DFT holds as they are. r²SCAN+rVV10 in our DFT code (PAW, 480 eV, dipole correction) relaxed up to 6 Å on each side of the interface, and the same atoms of each slab alone, for up to three pairs of endings. The values are those of the pair with the highest work of separation less the cost of its two cuts, which is the potential's less what the bare slabs gain in DFT. Band edges are those of the unstrained bulk crystals in HSE06, plus any spin–orbit shift from r²SCAN in VASP, lined up by the atoms' potentials in each slab's middle, and followed to the interface along any field there.", "check_against_measurements": {"summary": "The valence offsets were compared with published measurements on 103 pairs, whatever face was measured, and the conduction offsets on 40, many of them derived from measured gaps. They were 0.91 and 0.93 eV off (root mean square). Half of the valence offsets were within 0.38 eV, but 19 missed by over 1 eV, and the worst by 3.9 eV. Sorted afterwards, those with a face that is said to be made neutral by a partly filled plane, or with a warning of a field, did no better than predicting no change, and those with a gap of over 6 eV were about 1.2 eV off. The work and the dipole are unchecked. About a fifth of the library was added after this comparison: most of its magnets, ordered alloys and semimetals, every crystal of over 24 atoms, and those with Pr, Nd or a noble gas.", "properties": {"valence offset": {"bar": "missed, with a mean error in a change of 0.92 eV, against a bar of 0.35 and 1.76 for predicting no change", "least_change_taken_as_resolved": "0.95 eV"}, "conduction offset": {"bar": "missed, with a mean error in a change of 0.70 eV, against a bar of 0.35 and 1.42 for predicting no change", "least_change_taken_as_resolved": "0.95 eV"}}}, "known_limit": "Our DFT code often warns that a k-mesh, which is shifted off Γ, lacks the crystal's symmetry. For 107 bulk crystals with that warning, the HSE06 gaps were within 0.1 eV of VASP's. Its effect on the slabs is untested.", "warnings": ["Nothing tests how far the two crystals would react in time, or whether this interface could be grown. Other faces, endings or oxygen contents can give very different values."], "caution": "Some of these results are doubtful; see the notes after them.", "substrate": {"formula": "CaSb2O6", "space_group": "P-31m", "lattice_lengths_A": [5.253, 5.253, 4.989], "face": "(10-12)", "cells_in_the_ending": 1, "outer_planes_before_relaxing": "SbO, O₂ at 0.7 Å, CaO at 1.0 Å, O at 1.4 Å (the cut goes through a plane of SbO₂, and leaves it partly filled, with SbO)", "on_the_relaxed_bare_face": "each element's outermost atom lies at a depth of 0.0 Å for O, 0.8 Å for Sb and 1.2 Å for Ca", "hse06_gap_eV": 4.8, "r2scan_rvv10_gap_without_spin_orbit_coupling_eV": 3.64, "spin_orbit_coupling_included": true, "bare_ionisation_energy_eV": 8.83, "bare_electron_affinity_eV": 4.03}, "film": {"formula": "Cu2WS4", "space_group": "I-42m", "lattice_lengths_A": [5.397, 5.397, 10.104], "face": "(001)", "cells_in_the_ending": 1, "outer_planes_before_relaxing": "S₂, Cu₂W at 1.3 Å, S₂ at 2.6 Å", "on_the_relaxed_bare_face": "each element's outermost atom lies at a depth of 0.0 Å for S, 1.3 Å for W and 1.3 Å for Cu", "note": "The lattice lengths are the unstrained crystal's, and the bare levels the strained film's.", "hse06_gap_eV": 2.3, "r2scan_rvv10_gap_without_spin_orbit_coupling_eV": 1.61, "spin_orbit_coupling_included": true, "bare_ionisation_energy_eV": 6.36, "bare_electron_affinity_eV": 4.06}, "fit": "2 cells of Cu₂WS₄(001) on 1 of CaSb₂O₆(10-12), with [010] along [1-210], in 54.5 Å² and 137 atoms; the film is strained by −2.7% and −3.9% in the plane and +4.1% along its normal", "values": {"valence_offset_eV": 1.75, "conduction_offset_eV": -0.75, "work_of_separation_J_per_m2": 0.32, "shortest_distance_across_A": 2.9, "interface_dipole_eV": -0.72, "alignment": "straddling (type I), with the lower conduction edge in Cu₂WS₄ and the higher valence edge in Cu₂WS₄"}, "standard_errors": {}, "definitions": {"valence_offset_eV": "The film's valence edge less the substrate's.", "conduction_offset_eV": "The film's conduction edge less the substrate's.", "work_of_separation_J_per_m2": "The energy to part the interface into two relaxed slabs, with the film still strained.", "shortest_distance_across_A": "The shortest distance between an atom of the substrate and one of the film.", "interface_dipole_eV": "How far joining raises the film's levels against the substrate's, from where a common vacuum level puts them."}, "search": ["the learned potential PET-MAD, with D3's dispersion, relaxed 32 placings, and has a work of separation of 0.33 J/m² for this one", "CaSb₂O₆ ends, before relaxing and in one cell of its face, in SbO, O₂ at 0.7 Å, CaO at 1.0 Å, O at 1.4 Å (the cut goes through a plane of SbO₂, and leaves it partly filled, with SbO)", "Cu₂WS₄ ends, before relaxing and in one cell of its face, in S₂, Cu₂W at 1.3 Å, S₂ at 2.6 Å"], "other_endings": [], "bonding": "shortest distance across 2.90 Å (S–Sb, the film's atom first); contacts within 1.17 times their covalent radii and 0.7 Å of both atoms' shortest: none", "structure": {"cell_A": [[5.253, 0.0, 0.0], [0.0, 10.377, 0.0], [0.0, 0.0, 53.76]], "symbols": "O Sb O O Ca O O Sb O O Sb O O Ca O O Sb O O Sb O O Ca O O Sb O O Sb O O Ca O O Sb O O Sb O O Ca O O Sb O O Sb O O Ca O O Sb O O Sb O O Ca O O Sb O O Sb O O Ca O O Sb O O Sb O O Ca O O Sb O S S Cu Cu W S S S S Cu Cu W S S S S Cu Cu W S S S S Cu Cu W S S S S Cu Cu W S S S S Cu Cu W S S S S Cu Cu W S S S S Cu Cu W S S", "substrate_atoms": 81, "positions_from_the_learned_potential_A": [[0.46, 4.65, 6.85], [0.31, 2.86, 7.62], [4.8, 1.28, 7.02], [3.6, 6.51, 7.63], [5.19, 9.67, 8.04], [1.99, 2.41, 8.23], [0.93, 7.49, 8.18], [5.2, 5.73, 8.46], [4.58, 3.85, 9.0], [3.24, 9.0, 9.04], [2.6, 7.09, 9.22], [1.62, 5.38, 9.52], [0.94, 0.02, 9.94], [2.64, 3.29, 10.14], [4.27, 6.44, 10.13], [3.6, 1.06, 10.5], [2.62, 9.73, 10.8], [1.91, 7.88, 10.94], [0.7, 2.53, 11.34], [5.24, 0.68, 11.57], [4.28, 9.32, 11.82], [3.61, 4.02, 12.14], [5.24, 7.16, 12.21], [1.66, 0.02, 12.43], [0.97, 5.05, 12.71], [5.25, 3.34, 13.01], [4.56, 1.48, 13.24], [3.32, 6.52, 13.51], [2.63, 4.67, 13.74], [1.66, 2.95, 14.04], [0.97, 7.99, 14.32], [2.63, 0.81, 14.47], [4.29, 4.01, 14.62], [3.59, 9.04, 14.9], [2.63, 7.33, 15.2], [1.93, 5.47, 15.43], [0.69, 0.13, 15.7], [0.0, 8.66, 15.93], [4.29, 6.94, 16.23], [3.59, 1.6, 16.5], [5.25, 4.8, 16.66], [1.66, 7.99, 16.81], [0.97, 2.66, 17.08], [5.25, 0.94, 17.39], [4.56, 9.46, 17.61], [3.32, 4.12, 17.89], [2.63, 2.27, 18.12], [1.66, 0.55, 18.42], [0.97, 5.59, 18.69], [2.63, 8.79, 18.84], [4.29, 1.61, 19.0], [3.59, 6.64, 19.27], [2.63, 4.93, 19.57], [1.93, 3.07, 19.8], [0.69, 8.11, 20.07], [0.0, 6.26, 20.3], [4.29, 4.54, 20.61], [3.59, 9.6, 20.9], [0.0, 2.42, 21.08], [1.65, 5.58, 21.18], [0.97, 0.28, 21.5], [0.01, 8.92, 21.76], [4.55, 7.08, 21.98], [3.33, 1.72, 22.35], [2.64, 10.24, 22.52], [1.65, 8.53, 22.81], [0.97, 3.17, 23.15], [2.61, 6.35, 23.21], [4.31, 9.58, 23.38], [3.62, 4.23, 23.75], [2.64, 2.52, 24.05], [2.0, 0.62, 24.26], [0.65, 5.75, 24.33], [0.04, 3.87, 24.79], [4.3, 2.13, 25.09], [3.25, 7.13, 25.19], [0.06, 10.35, 25.3], [1.64, 3.11, 25.64], [0.56, 8.33, 26.13], [4.95, 6.72, 25.76], [4.77, 4.87, 26.45], [4.84, 9.53, 46.91], [2.29, 7.01, 46.91], [0.94, 8.26, 45.56], [3.57, 5.67, 45.57], [3.56, 8.27, 45.58], [2.29, 9.52, 44.24], [4.83, 7.01, 44.24], [2.21, 6.93, 41.61], [4.92, 9.6, 41.61], [3.56, 5.67, 40.28], [0.94, 8.27, 40.28], [0.94, 5.67, 40.28], [4.92, 6.93, 38.95], [2.21, 9.6, 38.94], [4.83, 9.52, 36.35], [2.29, 7.01, 36.35], [0.93, 8.26, 35.02], [3.56, 5.67, 35.02], [3.56, 8.27, 35.02], [2.29, 9.52, 33.69], [4.83, 7.01, 33.68], [2.13, 6.85, 31.2], [5.0, 9.72, 31.08], [3.49, 5.62, 29.83], [0.99, 8.27, 29.86], [0.86, 5.67, 29.8], [4.77, 7.05, 28.64], [2.28, 9.5, 28.42], [4.84, 4.34, 46.91], [2.29, 1.82, 46.91], [0.94, 3.07, 45.56], [3.57, 0.48, 45.57], [3.56, 3.08, 45.58], [2.29, 4.34, 44.24], [4.83, 1.82, 44.24], [2.21, 1.74, 41.61], [4.92, 4.41, 41.61], [3.56, 0.48, 40.28], [0.94, 3.08, 40.28], [0.94, 0.48, 40.28], [4.92, 1.74, 38.95], [2.21, 4.41, 38.94], [4.83, 4.33, 36.35], [2.29, 1.82, 36.35], [0.93, 3.07, 35.02], [3.56, 0.48, 35.02], [3.56, 3.08, 35.02], [2.29, 4.33, 33.69], [4.83, 1.82, 33.68], [2.27, 1.83, 30.89], [4.88, 4.25, 30.99], [3.64, 0.48, 29.65], [0.94, 3.08, 29.5], [1.01, 0.48, 29.65], [4.99, 1.64, 28.21], [2.13, 4.59, 28.33]], "relaxed_positions_A": [[0.46, 4.65, 6.85], [0.31, 2.86, 7.62], [4.8, 1.28, 7.02], [3.6, 6.51, 7.63], [5.19, 9.67, 8.04], [1.99, 2.41, 8.23], [0.93, 7.49, 8.18], [5.2, 5.73, 8.46], [4.58, 3.85, 9.0], [3.24, 9.0, 9.04], [2.6, 7.09, 9.22], [1.62, 5.38, 9.52], [0.94, 0.02, 9.94], [2.64, 3.29, 10.14], [4.27, 6.44, 10.13], [3.6, 1.06, 10.5], [2.62, 9.73, 10.8], [1.91, 7.88, 10.94], [0.7, 2.53, 11.34], [5.24, 0.68, 11.57], [4.28, 9.32, 11.82], [3.61, 4.02, 12.14], [5.24, 7.16, 12.21], [1.66, 0.02, 12.43], [0.97, 5.05, 12.71], [5.25, 3.34, 13.01], [4.56, 1.48, 13.24], [3.32, 6.52, 13.51], [2.63, 4.67, 13.74], [1.66, 2.95, 14.04], [0.97, 7.99, 14.32], [2.63, 0.81, 14.47], [4.29, 4.01, 14.62], [3.59, 9.04, 14.9], [2.63, 7.33, 15.2], [1.93, 5.47, 15.43], [0.69, 0.13, 15.7], [0.0, 8.66, 15.93], [4.29, 6.94, 16.23], [3.59, 1.6, 16.5], [5.25, 4.8, 16.66], [1.66, 7.99, 16.81], [0.97, 2.66, 17.08], [5.25, 0.94, 17.39], [4.56, 9.46, 17.61], [3.32, 4.12, 17.89], [2.63, 2.27, 18.12], [1.66, 0.55, 18.42], [0.97, 5.59, 18.69], [2.63, 8.79, 18.84], [4.29, 1.61, 19.0], [3.59, 6.64, 19.27], [2.63, 4.93, 19.57], [1.93, 3.07, 19.8], [0.69, 8.11, 20.07], [0.0, 6.26, 20.3], [4.29, 4.54, 20.61], [3.6, 9.6, 20.9], [0.01, 2.42, 21.08], [1.65, 5.58, 21.17], [0.97, 0.27, 21.5], [0.01, 8.92, 21.75], [4.56, 7.08, 21.98], [3.33, 1.72, 22.34], [2.64, 10.24, 22.52], [1.65, 8.54, 22.81], [0.98, 3.17, 23.14], [2.61, 6.35, 23.2], [4.31, 9.57, 23.38], [3.62, 4.22, 23.75], [2.64, 2.52, 24.05], [2.01, 0.61, 24.26], [0.66, 5.74, 24.32], [0.04, 3.86, 24.78], [4.3, 2.13, 25.08], [3.25, 7.12, 25.18], [0.07, 10.34, 25.29], [1.63, 3.09, 25.63], [0.56, 8.32, 26.13], [4.95, 6.71, 25.75], [4.77, 4.86, 26.43], [4.84, 9.52, 46.84], [2.28, 7.0, 46.83], [0.93, 8.25, 45.49], [3.56, 5.66, 45.49], [3.56, 8.26, 45.51], [2.29, 9.52, 44.17], [4.83, 7.0, 44.16], [2.2, 6.92, 41.53], [4.91, 9.6, 41.54], [3.56, 5.66, 40.2], [0.93, 8.26, 40.2], [0.93, 5.66, 40.2], [4.91, 6.92, 38.87], [2.2, 9.6, 38.87], [4.83, 9.52, 36.28], [2.29, 7.0, 36.28], [0.93, 8.25, 34.94], [3.56, 5.66, 34.94], [3.56, 8.26, 34.94], [2.29, 9.52, 33.61], [4.83, 7.0, 33.61], [2.13, 6.84, 31.2], [4.99, 9.72, 31.09], [3.48, 5.62, 29.82], [0.99, 8.27, 29.88], [0.86, 5.67, 29.78], [4.77, 7.05, 28.63], [2.28, 9.48, 28.43], [4.84, 4.33, 46.84], [2.28, 1.81, 46.83], [0.93, 3.06, 45.49], [3.56, 0.48, 45.49], [3.56, 3.07, 45.51], [2.29, 4.33, 44.17], [4.83, 1.81, 44.16], [2.2, 1.73, 41.53], [4.91, 4.41, 41.54], [3.56, 0.47, 40.2], [0.93, 3.07, 40.2], [0.93, 0.48, 40.2], [4.91, 1.73, 38.87], [2.2, 4.41, 38.87], [4.83, 4.33, 36.28], [2.29, 1.81, 36.28], [0.93, 3.06, 34.94], [3.56, 0.48, 34.94], [3.56, 3.07, 34.94], [2.29, 4.33, 33.61], [4.83, 1.81, 33.61], [2.28, 1.83, 30.87], [4.87, 4.26, 30.98], [3.64, 0.47, 29.64], [0.93, 3.08, 29.49], [1.01, 0.48, 29.64], [4.98, 1.64, 28.21], [2.13, 4.58, 28.32]], "largest_force_eV_per_A": 0.019}, "notes_on_the_results": {"warnings": ["CaSb₂O₆'s bare levels, and so the dipole, are those of its partly filled plane, and may be far from a real surface's. So may the line-up, where the crystals hardly bond.", "In the slab of Cu₂WS₄, the elements' potentials have shifted from the bulk's by amounts that differ by 0.44 eV, and their mean places its edges."]}, "run_times": ["structure search with the learned potential PET-MAD and D3 (137 atoms): 326 s on 16 vCPUs (AMD EPYC).", "r²SCAN+rVV10 potentials and edges of a bulk crystal in our DFT code, 2 runs (7 to 9 atoms): 4 to 9 s each on 16 vCPUs (AMD EPYC).", "HSE06 band edges of a bulk crystal in our DFT code, 2 runs (7 to 9 atoms): 10 to 12 s each on 16 vCPUs (AMD EPYC).", "r²SCAN+rVV10 relaxation of a slab in our DFT code, 3 runs (56 to 137 atoms): 45 to 308 s each on 16 vCPUs (AMD EPYC).", "r²SCAN+rVV10 single point of a slab in our DFT code, 3 runs (56 to 137 atoms): 17 to 167 s each on 16 vCPUs (AMD EPYC, Intel Xeon)."]}